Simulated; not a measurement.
{"series": "Thermal ALD from Ni(iPr-dad)2 and SiH3CH3", "what_changes": "the film or its face", "about": "These values are gathered from the members' own records, and the series may have further members that aren't given here. A pair of members is compared in the methods that have both. The methods disagree on it if two put it in opposite orders, each by more than any stated margin, and it's otherwise too close to tell if one is within that margin. Signs are counted likewise. A percentage is null where the mean size is within the margin. Agreement between methods doesn't show that they're right.", "quantities": [{"quantity": "the lowest temperature at which the precursor by itself goes on depositing its metal, or a carbide, nitride, oxide or phosphide of it, in K", "methods_and_checks": ["Our own mean-field simulations of thermal ALD on one face of the film, every 25 °C from 50 to 650 °C, with rate constants from plane-wave DFT: rev-vdW-DF2's structures and vibrations, and each functional's single points. Doses are 10 Pa of the precursor for 2 s and 100 Pa of each co-reactant for 10 s. optB88-vdW is close kin to rev-vdW-DF2, and RPBE has no dispersion, which can give a molecule a false barrier to landing. The model has only the film's own surface and buries free carbon only where a quantity says so, so it can miss the decomposition that ends a real window. It assumes that by-products never return, so that an uphill cycle can run, that a dose of Si or B limits itself, and that just one layer of a compound film can react in a cycle, and mixes freely. It also assumes that H and a co-reactant's own species don't crowd the precursor's, though in DFT's layers they do. Many windows rest on that, so a note gives rev-vdW-DF2's value with shared crowding where it differs. Each cycle has its own list of steps, whose choice can change a carbon-bearing precursor's growth hundreds of times, and decide whether there is any. A full layer can jam, since a step's products need their whole size in it, which can give a false lack of growth. Growth can be very sensitive to those sizes: making one residue 7% smaller cut one cycle's a hundredfold, and giving fragments that differ only in H their own sizes, in place of one, moved some onsets by over 200 K, in several functionals alike. Growth counts as the film's where it's near its composition, the precursor doesn't go on depositing with its residues, and no one foreign solid stays favoured, with over one atom a nm² of its foreign elements on the face, through all the doses (in unlimited growth, the precursor's) of the last cycle, or of most of the last ones where they swing. One usually is after some dose, so a real film may be impure. Growth doesn't count as self-limited where a longer dose of the precursor, or of a co-reactant with Al or Zn, was found to raise the deposit steeply, to several layers. All four functionals put every checked deposition from a halide, a carbonyl or RuO4 too far uphill, by about half of its enthalpy's mean size, so a lack of growth, or etching, may be false even where they agree. This model missed our pass mark against published processes (70% of each outcome right, and temperatures within 50 K, better than guessing their median and 75% in order). So did an earlier version, whose cases guided its changes. It ran at its own doses, on flat faces, and is fitted to no case, but wasn't built blind to any. Growth counted, self-limited or not, at any temperature that the paper tried, unless one foreign solid stayed favoured. The figures are rev-vdW-DF2's. Its new cases are too few for a pass. Of 6 processes that grew the metal, it grew it in 3, but all of those are just old cases with one more dose. In 6 that grew an oxide or a nitride, it grew no metal, but nothing else either. For 7 precursors, its temperatures of decomposition were a mean 219 K from the published ones (42% of the absolute temperature; +162 K with its sign), or 120 K (23%; +40 K) if their carbon can become graphite, against 85 K for guessing their median. Many of the published ones are only upper bounds, and one is disputed. On the old cases, which are no test of the changes, it grew the metal in 19 of the 24 that did (RPBE in 4, and rev-vdW-DF2 in 2 if every adsorbate crowds every other), and wrongly in 3 of the 11 that didn't. It was off by 78 K (16%; +58 K) in 18 lowest reported temperatures of growth, against 47 K for guessing, and by 267 K (50%; +255 K) in 8 of decomposition, or 126 K (24%; +37 K) with graphite, against 86 K. Temperatures outside 50 to 650 °C count as those ends, and without graphite 9 of the 15 precursors didn't decompose below 650 °C. Most of the processes that grew the metal burn the ligands of Ru, Rh or Ir, and none confirms the model's growth from a chloride, or of a silicide or an aluminide. The model also missed our pass mark on published processes for Co, Cu, Ni, Pt, W and four nitrides, with no silicide or aluminide among them. They were listed beforehand, but the model was then changed after runs on closely related cycles, and a few weren't calculated. In rev-vdW-DF2 it grew the metal in 13 of 15 that did (7 if every adsorbate crowds every other, and 4 in RPBE), though two of those were only a Cu precursor's own decomposition. The count stayed at 13 until more of nitrogen's steps were added, which made it 14, but that came after these results had been seen, so the gain is no test. It grew the metal in just 2 of 12 more that had been set aside as poorer tests. It grew a conducting nitride in 2 of 10 that did, and only from 450 °C. Of 28 that gave an oxide, another nitride or nothing, it wrongly grew the conductor in 11 (4 with that crowding), and nothing in 14. With O₂ or O₃ as the only co-reactant, all 12 processes of Co, Cu, Ni and W really gave oxides, but it gave the metal in 7. It was off by a mean 122 K (23% of the absolute temperature; +89 K with its sign) in 11 lowest reported temperatures of growth, most of all on the nitrides, against 79 K for guessing their median. In 11 temperatures of decomposition, many only bounds and none on Cu or Ni, it was off by 264 K (51%; +264 K), or 135 K (26%; +84 K) with graphite, against 66 K. Those figures count as 650 °C the 2 that didn't grow below that, and the 7 that didn't decompose (1 with graphite)."], "members": [{"member": "NiSi(010)", "note": "With shared crowding, none. Any metal from the precursor by itself grows at this compound face's rates, though it would soon cover the face, so such growth may be false. The precursor's carbon has no sink in the model's main runs, so any that stays shuts the face, and limits the growth by assumption. A lack of deposition by the precursor alone, or a window's upper end, is therefore no sign that it's stable. In the other limit, if its carbon can also become graphite with no barrier, which may be too easy, the precursor alone first goes on depositing at 625 °C in rev-vdW-DF2. Only bare C atoms and chains become graphite, so any other fragments can jam the face, and delay that by over 100 K.", "rev-vdW-DF2": 748.0, "r²SCAN+rVV10": 823.0, "optB88-vdW": 873.0}, {"member": "NiSi(111)", "note": "No temperature can be given in r²SCAN+rVV10 and RPBE. With shared crowding, 673 K. Any metal from the precursor by itself grows at this compound face's rates, though it would soon cover the face, so such growth may be false. The precursor's carbon has no sink in the model's main runs, so any that stays shuts the face, and limits the growth by assumption. A lack of deposition by the precursor alone, or a window's upper end, is therefore no sign that it's stable. In the other limit, if its carbon can also become graphite with no barrier, which may be too easy, the precursor alone first goes on depositing at 375 °C in rev-vdW-DF2. Only bare C atoms and chains become graphite, so any other fragments can jam the face, and delay that by over 100 K.", "rev-vdW-DF2": 873.0, "optB88-vdW": 873.0}, {"member": "NiSi₂(111)", "note": "No temperature can be given in RPBE. With shared crowding, 723 K. Any metal from the precursor by itself grows at this compound face's rates, though it would soon cover the face, so such growth may be false. The precursor's carbon has no sink in the model's main runs, so any that stays shuts the face, and limits the growth by assumption. A lack of deposition by the precursor alone, or a window's upper end, is therefore no sign that it's stable. In the other limit, if its carbon can also become graphite with no barrier, which may be too easy, the precursor alone first goes on depositing at 400 °C in rev-vdW-DF2. Only bare C atoms and chains become graphite, so any other fragments can jam the face, and delay that by over 100 K. Near or below the simulated amounts of CH3*, DFT's layers rebuild the face or react, so their saturation is unsure, and a real face may go on reacting.", "rev-vdW-DF2": 673.0, "r²SCAN+rVV10": 698.0, "optB88-vdW": 673.0}, {"member": "δ-Ni₂Si(100)", "note": "No temperature can be given in RPBE. With shared crowding, 523 K. Any metal from the precursor by itself grows at this compound face's rates, though it would soon cover the face, so such growth may be false. At 250 to 275 °C in optB88-vdW the deposit rises in step with the precursor's dose, though the precursor alone deposits almost nothing. That run has only the shared steps, and may crowd the precursor's own O, N or Si differently, so either result may be false. The precursor's carbon has no sink in the model's main runs, so any that stays shuts the face, and limits the growth by assumption. A lack of deposition by the precursor alone, or a window's upper end, is therefore no sign that it's stable. In the other limit, if its carbon can also become graphite with no barrier, which may be too easy, the precursor alone first goes on depositing at 225 °C in rev-vdW-DF2. Only bare C atoms and chains become graphite, so any other fragments can jam the face, and delay that by over 100 K.", "rev-vdW-DF2": 498.0, "r²SCAN+rVV10": 548.0}]}, {"quantity": "the lowest temperature at which one dose of the precursor by itself leaves a C atom a nm² in broken ligands, in K", "methods_and_checks": ["Our own mean-field simulations of thermal ALD on one face of the film, every 25 °C from 50 to 650 °C, with rate constants from plane-wave DFT: rev-vdW-DF2's structures and vibrations, and each functional's single points. Doses are 10 Pa of the precursor for 2 s and 100 Pa of each co-reactant for 10 s. optB88-vdW is close kin to rev-vdW-DF2, and RPBE has no dispersion, which can give a molecule a false barrier to landing. The model has only the film's own surface and buries free carbon only where a quantity says so, so it can miss the decomposition that ends a real window. It assumes that by-products never return, so that an uphill cycle can run, that a dose of Si or B limits itself, and that just one layer of a compound film can react in a cycle, and mixes freely. It also assumes that H and a co-reactant's own species don't crowd the precursor's, though in DFT's layers they do. Many windows rest on that, so a note gives rev-vdW-DF2's value with shared crowding where it differs. Each cycle has its own list of steps, whose choice can change a carbon-bearing precursor's growth hundreds of times, and decide whether there is any. A full layer can jam, since a step's products need their whole size in it, which can give a false lack of growth. Growth can be very sensitive to those sizes: making one residue 7% smaller cut one cycle's a hundredfold, and giving fragments that differ only in H their own sizes, in place of one, moved some onsets by over 200 K, in several functionals alike. Growth counts as the film's where it's near its composition, the precursor doesn't go on depositing with its residues, and no one foreign solid stays favoured, with over one atom a nm² of its foreign elements on the face, through all the doses (in unlimited growth, the precursor's) of the last cycle, or of most of the last ones where they swing. One usually is after some dose, so a real film may be impure. Growth doesn't count as self-limited where a longer dose of the precursor, or of a co-reactant with Al or Zn, was found to raise the deposit steeply, to several layers. All four functionals put every checked deposition from a halide, a carbonyl or RuO4 too far uphill, by about half of its enthalpy's mean size, so a lack of growth, or etching, may be false even where they agree. This model missed our pass mark against published processes (70% of each outcome right, and temperatures within 50 K, better than guessing their median and 75% in order). So did an earlier version, whose cases guided its changes. It ran at its own doses, on flat faces, and is fitted to no case, but wasn't built blind to any. Growth counted, self-limited or not, at any temperature that the paper tried, unless one foreign solid stayed favoured. The figures are rev-vdW-DF2's. Its new cases are too few for a pass. Of 6 processes that grew the metal, it grew it in 3, but all of those are just old cases with one more dose. In 6 that grew an oxide or a nitride, it grew no metal, but nothing else either. For 7 precursors, its temperatures of decomposition were a mean 219 K from the published ones (42% of the absolute temperature; +162 K with its sign), or 120 K (23%; +40 K) if their carbon can become graphite, against 85 K for guessing their median. Many of the published ones are only upper bounds, and one is disputed. On the old cases, which are no test of the changes, it grew the metal in 19 of the 24 that did (RPBE in 4, and rev-vdW-DF2 in 2 if every adsorbate crowds every other), and wrongly in 3 of the 11 that didn't. It was off by 78 K (16%; +58 K) in 18 lowest reported temperatures of growth, against 47 K for guessing, and by 267 K (50%; +255 K) in 8 of decomposition, or 126 K (24%; +37 K) with graphite, against 86 K. Temperatures outside 50 to 650 °C count as those ends, and without graphite 9 of the 15 precursors didn't decompose below 650 °C. Most of the processes that grew the metal burn the ligands of Ru, Rh or Ir, and none confirms the model's growth from a chloride, or of a silicide or an aluminide. The model also missed our pass mark on published processes for Co, Cu, Ni, Pt, W and four nitrides, with no silicide or aluminide among them. They were listed beforehand, but the model was then changed after runs on closely related cycles, and a few weren't calculated. In rev-vdW-DF2 it grew the metal in 13 of 15 that did (7 if every adsorbate crowds every other, and 4 in RPBE), though two of those were only a Cu precursor's own decomposition. The count stayed at 13 until more of nitrogen's steps were added, which made it 14, but that came after these results had been seen, so the gain is no test. It grew the metal in just 2 of 12 more that had been set aside as poorer tests. It grew a conducting nitride in 2 of 10 that did, and only from 450 °C. Of 28 that gave an oxide, another nitride or nothing, it wrongly grew the conductor in 11 (4 with that crowding), and nothing in 14. With O₂ or O₃ as the only co-reactant, all 12 processes of Co, Cu, Ni and W really gave oxides, but it gave the metal in 7. It was off by a mean 122 K (23% of the absolute temperature; +89 K with its sign) in 11 lowest reported temperatures of growth, most of all on the nitrides, against 79 K for guessing their median. In 11 temperatures of decomposition, many only bounds and none on Cu or Ni, it was off by 264 K (51%; +264 K), or 135 K (26%; +84 K) with graphite, against 66 K. Those figures count as 650 °C the 2 that didn't grow below that, and the 7 that didn't decompose (1 with graphite)."], "members": [{"member": "NiSi(010)", "note": "Perhaps lower in rev-vdW-DF2, r²SCAN+rVV10, optB88-vdW and RPBE. Any metal from the precursor by itself grows at this compound face's rates, though it would soon cover the face, so such growth may be false. The precursor's carbon has no sink in the model's main runs, so any that stays shuts the face, and limits the growth by assumption. A lack of deposition by the precursor alone, or a window's upper end, is therefore no sign that it's stable. In the other limit, if its carbon can also become graphite with no barrier, which may be too easy, the precursor alone first goes on depositing at 625 °C in rev-vdW-DF2. Only bare C atoms and chains become graphite, so any other fragments can jam the face, and delay that by over 100 K."}, {"member": "NiSi(111)", "note": "None up to 923 K in RPBE. Perhaps lower in rev-vdW-DF2, r²SCAN+rVV10 and optB88-vdW. Any metal from the precursor by itself grows at this compound face's rates, though it would soon cover the face, so such growth may be false. The precursor's carbon has no sink in the model's main runs, so any that stays shuts the face, and limits the growth by assumption. A lack of deposition by the precursor alone, or a window's upper end, is therefore no sign that it's stable. In the other limit, if its carbon can also become graphite with no barrier, which may be too easy, the precursor alone first goes on depositing at 375 °C in rev-vdW-DF2. Only bare C atoms and chains become graphite, so any other fragments can jam the face, and delay that by over 100 K."}, {"member": "NiSi₂(111)", "note": "None up to 923 K in RPBE. With shared crowding, 448 K. Any metal from the precursor by itself grows at this compound face's rates, though it would soon cover the face, so such growth may be false. The precursor's carbon has no sink in the model's main runs, so any that stays shuts the face, and limits the growth by assumption. A lack of deposition by the precursor alone, or a window's upper end, is therefore no sign that it's stable. In the other limit, if its carbon can also become graphite with no barrier, which may be too easy, the precursor alone first goes on depositing at 400 °C in rev-vdW-DF2. Only bare C atoms and chains become graphite, so any other fragments can jam the face, and delay that by over 100 K. Near or below the simulated amounts of CH3*, DFT's layers rebuild the face or react, so their saturation is unsure, and a real face may go on reacting.", "rev-vdW-DF2": 373.0, "r²SCAN+rVV10": 373.0, "optB88-vdW": 398.0}, {"member": "δ-Ni₂Si(100)", "note": "None up to 923 K in RPBE. Perhaps lower in rev-vdW-DF2. Any metal from the precursor by itself grows at this compound face's rates, though it would soon cover the face, so such growth may be false. At 250 to 275 °C in optB88-vdW the deposit rises in step with the precursor's dose, though the precursor alone deposits almost nothing. That run has only the shared steps, and may crowd the precursor's own O, N or Si differently, so either result may be false. The precursor's carbon has no sink in the model's main runs, so any that stays shuts the face, and limits the growth by assumption. A lack of deposition by the precursor alone, or a window's upper end, is therefore no sign that it's stable. In the other limit, if its carbon can also become graphite with no barrier, which may be too easy, the precursor alone first goes on depositing at 225 °C in rev-vdW-DF2. Only bare C atoms and chains become graphite, so any other fragments can jam the face, and delay that by over 100 K.", "r²SCAN+rVV10": 348.0, "optB88-vdW": 348.0}]}, {"quantity": "the lowest temperature at which the precursor by itself goes on depositing if its carbon can also become graphite with no barrier, in K", "methods_and_checks": ["Our own mean-field simulations of thermal ALD on one face of the film, every 25 °C from 50 to 650 °C, with rate constants from plane-wave DFT: rev-vdW-DF2's structures and vibrations, and each functional's single points. Doses are 10 Pa of the precursor for 2 s and 100 Pa of each co-reactant for 10 s. optB88-vdW is close kin to rev-vdW-DF2, and RPBE has no dispersion, which can give a molecule a false barrier to landing. The model has only the film's own surface and buries free carbon only where a quantity says so, so it can miss the decomposition that ends a real window. It assumes that by-products never return, so that an uphill cycle can run, that a dose of Si or B limits itself, and that just one layer of a compound film can react in a cycle, and mixes freely. It also assumes that H and a co-reactant's own species don't crowd the precursor's, though in DFT's layers they do. Many windows rest on that, so a note gives rev-vdW-DF2's value with shared crowding where it differs. Each cycle has its own list of steps, whose choice can change a carbon-bearing precursor's growth hundreds of times, and decide whether there is any. A full layer can jam, since a step's products need their whole size in it, which can give a false lack of growth. Growth can be very sensitive to those sizes: making one residue 7% smaller cut one cycle's a hundredfold, and giving fragments that differ only in H their own sizes, in place of one, moved some onsets by over 200 K, in several functionals alike. Growth counts as the film's where it's near its composition, the precursor doesn't go on depositing with its residues, and no one foreign solid stays favoured, with over one atom a nm² of its foreign elements on the face, through all the doses (in unlimited growth, the precursor's) of the last cycle, or of most of the last ones where they swing. One usually is after some dose, so a real film may be impure. Growth doesn't count as self-limited where a longer dose of the precursor, or of a co-reactant with Al or Zn, was found to raise the deposit steeply, to several layers. All four functionals put every checked deposition from a halide, a carbonyl or RuO4 too far uphill, by about half of its enthalpy's mean size, so a lack of growth, or etching, may be false even where they agree. This model missed our pass mark against published processes (70% of each outcome right, and temperatures within 50 K, better than guessing their median and 75% in order). So did an earlier version, whose cases guided its changes. It ran at its own doses, on flat faces, and is fitted to no case, but wasn't built blind to any. Growth counted, self-limited or not, at any temperature that the paper tried, unless one foreign solid stayed favoured. The figures are rev-vdW-DF2's. Its new cases are too few for a pass. Of 6 processes that grew the metal, it grew it in 3, but all of those are just old cases with one more dose. In 6 that grew an oxide or a nitride, it grew no metal, but nothing else either. For 7 precursors, its temperatures of decomposition were a mean 219 K from the published ones (42% of the absolute temperature; +162 K with its sign), or 120 K (23%; +40 K) if their carbon can become graphite, against 85 K for guessing their median. Many of the published ones are only upper bounds, and one is disputed. On the old cases, which are no test of the changes, it grew the metal in 19 of the 24 that did (RPBE in 4, and rev-vdW-DF2 in 2 if every adsorbate crowds every other), and wrongly in 3 of the 11 that didn't. It was off by 78 K (16%; +58 K) in 18 lowest reported temperatures of growth, against 47 K for guessing, and by 267 K (50%; +255 K) in 8 of decomposition, or 126 K (24%; +37 K) with graphite, against 86 K. Temperatures outside 50 to 650 °C count as those ends, and without graphite 9 of the 15 precursors didn't decompose below 650 °C. Most of the processes that grew the metal burn the ligands of Ru, Rh or Ir, and none confirms the model's growth from a chloride, or of a silicide or an aluminide. The model also missed our pass mark on published processes for Co, Cu, Ni, Pt, W and four nitrides, with no silicide or aluminide among them. They were listed beforehand, but the model was then changed after runs on closely related cycles, and a few weren't calculated. In rev-vdW-DF2 it grew the metal in 13 of 15 that did (7 if every adsorbate crowds every other, and 4 in RPBE), though two of those were only a Cu precursor's own decomposition. The count stayed at 13 until more of nitrogen's steps were added, which made it 14, but that came after these results had been seen, so the gain is no test. It grew the metal in just 2 of 12 more that had been set aside as poorer tests. It grew a conducting nitride in 2 of 10 that did, and only from 450 °C. Of 28 that gave an oxide, another nitride or nothing, it wrongly grew the conductor in 11 (4 with that crowding), and nothing in 14. With O₂ or O₃ as the only co-reactant, all 12 processes of Co, Cu, Ni and W really gave oxides, but it gave the metal in 7. It was off by a mean 122 K (23% of the absolute temperature; +89 K with its sign) in 11 lowest reported temperatures of growth, most of all on the nitrides, against 79 K for guessing their median. In 11 temperatures of decomposition, many only bounds and none on Cu or Ni, it was off by 264 K (51%; +264 K), or 135 K (26%; +84 K) with graphite, against 66 K. Those figures count as 650 °C the 2 that didn't grow below that, and the 7 that didn't decompose (1 with graphite)."], "members": [{"member": "NiSi(010)", "note": "No temperature can be given in r²SCAN+rVV10 and optB88-vdW. With shared crowding, none. Any metal from the precursor by itself grows at this compound face's rates, though it would soon cover the face, so such growth may be false. The precursor's carbon has no sink in the model's main runs, so any that stays shuts the face, and limits the growth by assumption. A lack of deposition by the precursor alone, or a window's upper end, is therefore no sign that it's stable. In the other limit, if its carbon can also become graphite with no barrier, which may be too easy, the precursor alone first goes on depositing at 625 °C in rev-vdW-DF2. Only bare C atoms and chains become graphite, so any other fragments can jam the face, and delay that by over 100 K.", "rev-vdW-DF2": 898.0}, {"member": "NiSi(111)", "note": "No temperature can be given in RPBE. With shared crowding, none. Any metal from the precursor by itself grows at this compound face's rates, though it would soon cover the face, so such growth may be false. The precursor's carbon has no sink in the model's main runs, so any that stays shuts the face, and limits the growth by assumption. A lack of deposition by the precursor alone, or a window's upper end, is therefore no sign that it's stable. In the other limit, if its carbon can also become graphite with no barrier, which may be too easy, the precursor alone first goes on depositing at 375 °C in rev-vdW-DF2. Only bare C atoms and chains become graphite, so any other fragments can jam the face, and delay that by over 100 K.", "rev-vdW-DF2": 648.0, "r²SCAN+rVV10": 698.0, "optB88-vdW": 673.0}, {"member": "NiSi₂(111)", "note": "No temperature can be given in RPBE. With shared crowding, none. Any metal from the precursor by itself grows at this compound face's rates, though it would soon cover the face, so such growth may be false. The precursor's carbon has no sink in the model's main runs, so any that stays shuts the face, and limits the growth by assumption. A lack of deposition by the precursor alone, or a window's upper end, is therefore no sign that it's stable. In the other limit, if its carbon can also become graphite with no barrier, which may be too easy, the precursor alone first goes on depositing at 400 °C in rev-vdW-DF2. Only bare C atoms and chains become graphite, so any other fragments can jam the face, and delay that by over 100 K. Near or below the simulated amounts of CH3*, DFT's layers rebuild the face or react, so their saturation is unsure, and a real face may go on reacting.", "rev-vdW-DF2": 673.0, "r²SCAN+rVV10": 698.0, "optB88-vdW": 648.0}, {"member": "δ-Ni₂Si(100)", "note": "No temperature can be given in RPBE. Any metal from the precursor by itself grows at this compound face's rates, though it would soon cover the face, so such growth may be false. At 250 to 275 °C in optB88-vdW the deposit rises in step with the precursor's dose, though the precursor alone deposits almost nothing. That run has only the shared steps, and may crowd the precursor's own O, N or Si differently, so either result may be false. The precursor's carbon has no sink in the model's main runs, so any that stays shuts the face, and limits the growth by assumption. A lack of deposition by the precursor alone, or a window's upper end, is therefore no sign that it's stable. In the other limit, if its carbon can also become graphite with no barrier, which may be too easy, the precursor alone first goes on depositing at 225 °C in rev-vdW-DF2. Only bare C atoms and chains become graphite, so any other fragments can jam the face, and delay that by over 100 K.", "rev-vdW-DF2": 498.0, "r²SCAN+rVV10": 523.0}]}, {"quantity": "the width of the film's window of self-limited growth up to 400 °C, in K (25 for each temperature in it)", "methods_and_checks": ["Our own mean-field simulations of thermal ALD on one face of the film, every 25 °C from 50 to 650 °C, with rate constants from plane-wave DFT: rev-vdW-DF2's structures and vibrations, and each functional's single points. Doses are 10 Pa of the precursor for 2 s and 100 Pa of each co-reactant for 10 s. optB88-vdW is close kin to rev-vdW-DF2, and RPBE has no dispersion, which can give a molecule a false barrier to landing. The model has only the film's own surface and buries free carbon only where a quantity says so, so it can miss the decomposition that ends a real window. It assumes that by-products never return, so that an uphill cycle can run, that a dose of Si or B limits itself, and that just one layer of a compound film can react in a cycle, and mixes freely. It also assumes that H and a co-reactant's own species don't crowd the precursor's, though in DFT's layers they do. Many windows rest on that, so a note gives rev-vdW-DF2's value with shared crowding where it differs. Each cycle has its own list of steps, whose choice can change a carbon-bearing precursor's growth hundreds of times, and decide whether there is any. A full layer can jam, since a step's products need their whole size in it, which can give a false lack of growth. Growth can be very sensitive to those sizes: making one residue 7% smaller cut one cycle's a hundredfold, and giving fragments that differ only in H their own sizes, in place of one, moved some onsets by over 200 K, in several functionals alike. Growth counts as the film's where it's near its composition, the precursor doesn't go on depositing with its residues, and no one foreign solid stays favoured, with over one atom a nm² of its foreign elements on the face, through all the doses (in unlimited growth, the precursor's) of the last cycle, or of most of the last ones where they swing. One usually is after some dose, so a real film may be impure. Growth doesn't count as self-limited where a longer dose of the precursor, or of a co-reactant with Al or Zn, was found to raise the deposit steeply, to several layers. All four functionals put every checked deposition from a halide, a carbonyl or RuO4 too far uphill, by about half of its enthalpy's mean size, so a lack of growth, or etching, may be false even where they agree. This model missed our pass mark against published processes (70% of each outcome right, and temperatures within 50 K, better than guessing their median and 75% in order). So did an earlier version, whose cases guided its changes. It ran at its own doses, on flat faces, and is fitted to no case, but wasn't built blind to any. Growth counted, self-limited or not, at any temperature that the paper tried, unless one foreign solid stayed favoured. The figures are rev-vdW-DF2's. Its new cases are too few for a pass. Of 6 processes that grew the metal, it grew it in 3, but all of those are just old cases with one more dose. In 6 that grew an oxide or a nitride, it grew no metal, but nothing else either. For 7 precursors, its temperatures of decomposition were a mean 219 K from the published ones (42% of the absolute temperature; +162 K with its sign), or 120 K (23%; +40 K) if their carbon can become graphite, against 85 K for guessing their median. Many of the published ones are only upper bounds, and one is disputed. On the old cases, which are no test of the changes, it grew the metal in 19 of the 24 that did (RPBE in 4, and rev-vdW-DF2 in 2 if every adsorbate crowds every other), and wrongly in 3 of the 11 that didn't. It was off by 78 K (16%; +58 K) in 18 lowest reported temperatures of growth, against 47 K for guessing, and by 267 K (50%; +255 K) in 8 of decomposition, or 126 K (24%; +37 K) with graphite, against 86 K. Temperatures outside 50 to 650 °C count as those ends, and without graphite 9 of the 15 precursors didn't decompose below 650 °C. Most of the processes that grew the metal burn the ligands of Ru, Rh or Ir, and none confirms the model's growth from a chloride, or of a silicide or an aluminide. The model also missed our pass mark on published processes for Co, Cu, Ni, Pt, W and four nitrides, with no silicide or aluminide among them. They were listed beforehand, but the model was then changed after runs on closely related cycles, and a few weren't calculated. In rev-vdW-DF2 it grew the metal in 13 of 15 that did (7 if every adsorbate crowds every other, and 4 in RPBE), though two of those were only a Cu precursor's own decomposition. The count stayed at 13 until more of nitrogen's steps were added, which made it 14, but that came after these results had been seen, so the gain is no test. It grew the metal in just 2 of 12 more that had been set aside as poorer tests. It grew a conducting nitride in 2 of 10 that did, and only from 450 °C. Of 28 that gave an oxide, another nitride or nothing, it wrongly grew the conductor in 11 (4 with that crowding), and nothing in 14. With O₂ or O₃ as the only co-reactant, all 12 processes of Co, Cu, Ni and W really gave oxides, but it gave the metal in 7. It was off by a mean 122 K (23% of the absolute temperature; +89 K with its sign) in 11 lowest reported temperatures of growth, most of all on the nitrides, against 79 K for guessing their median. In 11 temperatures of decomposition, many only bounds and none on Cu or Ni, it was off by 264 K (51%; +264 K), or 135 K (26%; +84 K) with graphite, against 66 K. Those figures count as 650 °C the 2 that didn't grow below that, and the 7 that didn't decompose (1 with graphite)."], "members": [{"member": "NiSi(010)", "note": "Any metal from the precursor by itself grows at this compound face's rates, though it would soon cover the face, so such growth may be false. The precursor's carbon has no sink in the model's main runs, so any that stays shuts the face, and limits the growth by assumption. A lack of deposition by the precursor alone, or a window's upper end, is therefore no sign that it's stable. In the other limit, if its carbon can also become graphite with no barrier, which may be too easy, the precursor alone first goes on depositing at 625 °C in rev-vdW-DF2. Only bare C atoms and chains become graphite, so any other fragments can jam the face, and delay that by over 100 K.", "rev-vdW-DF2": 0.0, "r²SCAN+rVV10": 0.0, "optB88-vdW": 0.0, "RPBE": 0.0}, {"member": "NiSi(111)", "note": "Any metal from the precursor by itself grows at this compound face's rates, though it would soon cover the face, so such growth may be false. The precursor's carbon has no sink in the model's main runs, so any that stays shuts the face, and limits the growth by assumption. A lack of deposition by the precursor alone, or a window's upper end, is therefore no sign that it's stable. In the other limit, if its carbon can also become graphite with no barrier, which may be too easy, the precursor alone first goes on depositing at 375 °C in rev-vdW-DF2. Only bare C atoms and chains become graphite, so any other fragments can jam the face, and delay that by over 100 K. Growth counts as self-limited at 650 °C in rev-vdW-DF2, though it's unlimited at a lower temperature. Only thresholds tell the two apart, so it may still rise in step with the dose.", "rev-vdW-DF2": 0.0, "r²SCAN+rVV10": 0.0, "optB88-vdW": 0.0, "RPBE": 0.0}, {"member": "NiSi₂(111)", "note": "Any metal from the precursor by itself grows at this compound face's rates, though it would soon cover the face, so such growth may be false. The precursor's carbon has no sink in the model's main runs, so any that stays shuts the face, and limits the growth by assumption. A lack of deposition by the precursor alone, or a window's upper end, is therefore no sign that it's stable. In the other limit, if its carbon can also become graphite with no barrier, which may be too easy, the precursor alone first goes on depositing at 400 °C in rev-vdW-DF2. Only bare C atoms and chains become graphite, so any other fragments can jam the face, and delay that by over 100 K. Near or below the simulated amounts of CH3*, DFT's layers rebuild the face or react, so their saturation is unsure, and a real face may go on reacting.", "rev-vdW-DF2": 0.0, "r²SCAN+rVV10": 0.0, "optB88-vdW": 0.0, "RPBE": 0.0}, {"member": "δ-Ni₂Si(100)", "note": "Any metal from the precursor by itself grows at this compound face's rates, though it would soon cover the face, so such growth may be false. At 250 to 275 °C in optB88-vdW the deposit rises in step with the precursor's dose, though the precursor alone deposits almost nothing. That run has only the shared steps, and may crowd the precursor's own O, N or Si differently, so either result may be false. The precursor's carbon has no sink in the model's main runs, so any that stays shuts the face, and limits the growth by assumption. A lack of deposition by the precursor alone, or a window's upper end, is therefore no sign that it's stable. In the other limit, if its carbon can also become graphite with no barrier, which may be too easy, the precursor alone first goes on depositing at 225 °C in rev-vdW-DF2. Only bare C atoms and chains become graphite, so any other fragments can jam the face, and delay that by over 100 K. Growth counts as self-limited at 325 to 650 °C in r²SCAN+rVV10; 225 °C in optB88-vdW, though it's unlimited at a lower temperature. Only thresholds tell the two apart, so it may still rise in step with the dose. At 225 °C in optB88-vdW the cycles don't settle, but swing, and their mean is given. Such swings need the model's uniform layer, and may not be real. Near or below the simulated amounts of Si*, DFT's layers rebuild the face or react, so their saturation is unsure, and a real face may go on reacting.", "rev-vdW-DF2": 0.0, "r²SCAN+rVV10": 0.0, "optB88-vdW": 0.0, "RPBE": 0.0}], "agreement": {"margin": 25.0, "all methods but RPBE": {"on_each_member's_sign": {"agree": 0, "disagree": 0, "too_close_to_tell": 4}, "on_each_pair's_order": {"agree": 0, "disagree": 0, "too_close_to_tell": 6}}, "all methods": {"on_each_member's_sign": {"agree": 0, "disagree": 0, "too_close_to_tell": 4}, "on_each_pair's_order": {"agree": 0, "disagree": 0, "too_close_to_tell": 6}}, "r²SCAN+rVV10 against rev-vdW-DF2": {"on_each_member's_sign": {"agree": 0, "disagree": 0, "too_close_to_tell": 4}, "on_each_pair's_order": {"agree": 0, "disagree": 0, "too_close_to_tell": 6}, "mean_difference": 0.0, "mean_absolute_difference_as_percent_of_the_mean_size": null, "mean_absolute_difference_in_changes_between_members_as_percent_of_their_mean_size": null}, "optB88-vdW against rev-vdW-DF2": {"on_each_member's_sign": {"agree": 0, "disagree": 0, "too_close_to_tell": 4}, "on_each_pair's_order": {"agree": 0, "disagree": 0, "too_close_to_tell": 6}, "mean_difference": 0.0, "mean_absolute_difference_as_percent_of_the_mean_size": null, "mean_absolute_difference_in_changes_between_members_as_percent_of_their_mean_size": null}, "RPBE against rev-vdW-DF2": {"on_each_member's_sign": {"agree": 0, "disagree": 0, "too_close_to_tell": 4}, "on_each_pair's_order": {"agree": 0, "disagree": 0, "too_close_to_tell": 6}, "mean_difference": 0.0, "mean_absolute_difference_as_percent_of_the_mean_size": null, "mean_absolute_difference_in_changes_between_members_as_percent_of_their_mean_size": null}}}]}